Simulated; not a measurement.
{"property": "wetting of a surface by a metal: the energies of its first pseudomorphic layers", "metal": "V", "substrate": "Cu(100)", "series": ["Whole layers on Cu(100), by the metal", "Whole layers of V, by the substrate"], "slab": "The slab was cut from the bulk crystal, and its lowest 2 atoms are held. Its cell has 9 atoms.", "method": "Plane-wave PAW DFT, with a dipole correction, a 19×19 k-mesh and 0.15 eV of Gaussian smearing, from which the energies are extrapolated to none. r²SCAN+rVV10 (cutoff 450 eV) chose the structures. PBEsol (420 eV), rev-vdW-DF2 (420 eV) and RPBE (420 eV) relaxed those again wherever they give a value, with no wider search. Each of these has its own lattice constant. In the DFT code each final energy had a search for lower electronic states with collinear spins, which doesn't try every magnetic order. There is no spin–orbit, zero-point or thermal term, and no vibrations were calculated. The free atom is in each method's lowest state, which needn't be the real atom's.", "search": "Each layer has one atom in the face's smallest cell. It was relaxed from each deep hollow of the best stack so far. Each method then relaxed the best again from a shifted start with no symmetry, while the other places may be saddles. The buried layer began as the first, with its atom and the substrate's top one swapped. The face's smallest cell allows nothing with a longer period, such as a slightly denser or looser layer, a dislocation, a ripple, or an alloy or antiferromagnetic order within a layer, any of which could lie lower. The clean face is unreconstructed too, which favours wetting where the real one reconstructs.", "definitions": "A layer's energy is the best stack's with it less the best without it, for each atom, over the unstrained bulk metal. If the first is negative, a whole layer is lower than large islands on this bare surface, so the metal wets it in equilibrium. If it's positive, this pseudomorphic layer alone doesn't wet.", "known_errors": "This method missed our own mark against measurements. In r²SCAN+rVV10 the first layer's sign gave the observed growth in 29 of 35 pairs, and wrongly said 'wets' in 1 and 'does not wet' in 5, while guessing that metals alone are wetted gets 29. Most of the latter misses are cobalt's. Real growth needn't be in equilibrium, and no nitride or carbide was among those pairs. On twelve of their own faces, metals' layers, which should be zero, were within 0.04 eV of it (about 1% of their cohesive energies). The smallest cell can hold a layer that isn't stable. Growing a stack layer by layer can miss a lower one. ", "doubts": ["Some of these results are doubtful; see the notes after them."], "layers'_energies_over_the_bulk_metal_eV": {"layer 1": {"r²SCAN+rVV10": 0.72, "PBEsol": 0.73, "rev-vdW-DF2": 0.78, "RPBE": 0.82}, "layer 2": {"r²SCAN+rVV10": -0.25, "PBEsol": -0.23, "rev-vdW-DF2": -0.23, "RPBE": -0.23}, "layer 3": {"r²SCAN+rVV10": 0.13, "PBEsol": 0.15, "rev-vdW-DF2": 0.15, "RPBE": 0.16}}, "agreement_on_the_sign": {"layer 1": "all 4 methods agree", "layer 2": "all 4 methods agree", "layer 3": "all 4 methods agree"}, "first_layer's_change_of_the_surface_energy_J_per_m2": {"r²SCAN+rVV10": 1.81, "PBEsol": 1.84, "rev-vdW-DF2": 1.92, "RPBE": 1.96}, "first_layer's_binding_against_free_atoms_eV": {"r²SCAN+rVV10": 4.2, "PBEsol": 5.25, "rev-vdW-DF2": 4.78, "RPBE": 4.01}, "first_layer_buried_under_the_substrate's_top_layer_over_lying_on_it_eV": {"r²SCAN+rVV10": -0.4, "PBEsol": -0.44, "rev-vdW-DF2": -0.48, "RPBE": -0.51}, "free_atom's_unpaired_electrons": {"r²SCAN+rVV10": 5.0, "PBEsol": 5.0, "rev-vdW-DF2": 5.0, "RPBE": 5.0}, "bulk_metal_cohesive_energy_eV": {"r²SCAN+rVV10": 4.91, "PBEsol": 5.97, "rev-vdW-DF2": 5.56, "RPBE": 4.83}, "in_r²SCAN+rVV10": {"surface_cell_ang": [[2.518, 0.0], [0.0, 2.518]], "bulk_metal": "bcc, with a = 2.975 Å", "principal_strains_of_the_layers_percent": {"against its own bcc (100)": [-15.4, -15.4], "against fcc (100) at the same volume per atom": [-5.0, -5.0]}, "clean_slab": {"work_function_eV": 4.64}, "with 1 layer": {"neighbours_beneath_from_the_first_layer_up": ["4 Cu at 2.62 Å, and straight above Cu at a depth of 3.71 Å"], "bader_charges_from_the_first_layer_up_e": [0.32], "Hirshfeld_moments_from_the_first_layer_up_muB": [0.79], "top_layer's_d_band_centre_within_-10_to_8_eV_of_the_Fermi_level_eV": 0.52, "work_function_eV": 4.91, "atoms_ang": ["Cu 0.000 0.000 2.000", "Cu 1.259 1.259 3.780", "Cu 0.000 0.000 5.568", "Cu 1.259 1.259 7.352", "Cu 0.000 0.000 9.133", "Cu 1.259 1.259 10.918", "Cu 0.000 0.000 12.700", "Cu 1.259 1.259 14.474", "Cu 0.000 0.000 16.262", "V 1.259 1.259 18.184"]}, "with 2 layers": {"neighbours_beneath_from_the_first_layer_up": ["4 Cu at 2.66 Å, and straight above Cu at a depth of 3.76 Å", "4 V at 2.69 Å, and straight above Cu at a depth of 3.99 Å"], "bader_charges_from_the_first_layer_up_e": [0.39, -0.04], "Hirshfeld_moments_from_the_first_layer_up_muB": [0.0, 0.0], "top_layer's_d_band_centre_within_-10_to_8_eV_of_the_Fermi_level_eV": 0.69, "work_function_eV": 5.12, "atoms_ang": ["Cu 0.000 0.000 2.000", "Cu 1.259 1.259 3.780", "Cu 0.000 0.000 5.568", "Cu 1.259 1.259 7.352", "Cu 0.000 0.000 9.133", "Cu 1.259 1.259 10.917", "Cu 0.000 0.000 12.697", "Cu 1.259 1.259 14.475", "Cu 0.000 0.000 16.268", "V 1.259 1.259 18.238", "V 2.518 2.518 20.260"]}, "with 3 layers": {"neighbours_beneath_from_the_first_layer_up": ["4 Cu at 2.65 Å, and straight above Cu at a depth of 3.75 Å", "4 V at 2.77 Å, and straight above Cu at a depth of 4.09 Å", "4 V at 2.74 Å, and straight above V at a depth of 4.20 Å"], "bader_charges_from_the_first_layer_up_e": [0.3, 0.17, -0.11], "Hirshfeld_moments_from_the_first_layer_up_muB": [0.0, 0.0, 0.0], "top_layer's_d_band_centre_within_-10_to_8_eV_of_the_Fermi_level_eV": 0.76, "work_function_eV": 5.04, "atoms_ang": ["Cu 0.000 0.000 2.000", "Cu 1.259 1.259 3.780", "Cu 0.000 0.000 5.568", "Cu 1.259 1.259 7.353", "Cu 0.000 0.000 9.135", "Cu 1.259 1.259 10.920", "Cu 0.000 0.000 12.700", "Cu 1.259 1.259 14.475", "Cu 0.001 0.001 16.264", "V 1.260 1.260 18.229", "V 2.518 2.518 20.353", "V 3.777 3.777 22.429"]}, "with the buried layer": {"top_atoms_ang": ["Cu 0.000 0.000 12.689", "Cu 1.258 1.258 14.475", "V -0.001 -0.001 16.423", "Cu 1.258 1.258 18.293"]}}, "notes_on_the_results": {"doubts": ["The program questioned the state or energy of the free atom in PBEsol (fractionally_occupied_shell) and the free atom in rev-vdW-DF2 (fractionally_occupied_shell)."]}, "run_times": ["r²SCAN+rVV10 relaxation of a bulk metal in the DFT code, 2 runs (1 atoms): 8 to 10 s each on 8 vCPUs (AMD EPYC).", "r²SCAN+rVV10 relaxation of a clean slab (9 atoms): 85 s on 16 vCPUs (AMD EPYC).", "r²SCAN+rVV10 relaxation of whole layers, with the search for lower states, in the DFT code, 4 runs (10 to 12 atoms): 321 to 655 s each on 8 vCPUs (AMD EPYC).", "r²SCAN+rVV10 relaxation of whole layers from a shifted start, with no symmetry, in the DFT code, 8 runs (10 to 12 atoms): 95 to 252 s each on 8 vCPUs (AMD EPYC).", "PBEsol relaxation of a bulk metal in the DFT code, 2 runs (1 atoms): 7 to 11 s each on 8 vCPUs (AMD EPYC).", "PBEsol relaxation of a clean slab (9 atoms): 9 s on 16 vCPUs (AMD EPYC).", "PBEsol relaxation of whole layers, with the search for lower states, in the DFT code, 4 runs (10 to 12 atoms): 129 to 228 s each on 8 vCPUs (AMD EPYC).", "PBEsol relaxation of whole layers from a shifted start, with no symmetry, in the DFT code, 4 runs (10 to 12 atoms): 75 to 94 s each on 8 vCPUs (AMD EPYC).", "rev-vdW-DF2 relaxation of a bulk metal in the DFT code, 2 runs (1 atoms): 8 to 11 s each on 8 vCPUs (AMD EPYC).", "rev-vdW-DF2 relaxation of a clean slab (9 atoms): 8 s on 16 vCPUs (AMD EPYC).", "rev-vdW-DF2 relaxation of whole layers, with the search for lower states, in the DFT code, 4 runs (10 to 12 atoms): 157 to 253 s each on 8 vCPUs (AMD EPYC).", "rev-vdW-DF2 relaxation of whole layers from a shifted start, with no symmetry, in the DFT code, 4 runs (10 to 12 atoms): 65 to 127 s each on 8 vCPUs (AMD EPYC).", "RPBE relaxation of a bulk metal in the DFT code, 2 runs (1 atoms): 6 to 10 s each on 8 vCPUs (AMD EPYC).", "RPBE relaxation of a clean slab (9 atoms): 9 s on 16 vCPUs (AMD EPYC).", "RPBE relaxation of whole layers, with the search for lower states, in the DFT code, 4 runs (10 to 12 atoms): 156 to 197 s each on 8 vCPUs (AMD EPYC).", "RPBE relaxation of whole layers from a shifted start, with no symmetry, in the DFT code, 4 runs (10 to 12 atoms): 78 to 106 s each on 8 vCPUs (AMD EPYC).", "r²SCAN+rVV10 single point of a clean slab, with the search for lower states, in the DFT code (9 atoms): 59 s on 16 vCPUs (AMD EPYC).", "r²SCAN+rVV10 states of a free atom in the DFT code (1 atoms): 68 s on 8 vCPUs (AMD EPYC).", "PBEsol single point of a clean slab, with the search for lower states, in the DFT code (9 atoms): 33 s on 16 vCPUs (AMD EPYC).", "PBEsol states of a free atom in the DFT code (1 atoms): 22 s on 8 vCPUs (AMD EPYC).", "rev-vdW-DF2 single point of a clean slab, with the search for lower states, in the DFT code (9 atoms): 34 s on 16 vCPUs (AMD EPYC).", "rev-vdW-DF2 states of a free atom in the DFT code (1 atoms): 48 s on 8 vCPUs (AMD EPYC).", "RPBE single point of a clean slab, with the search for lower states, in the DFT code (9 atoms): 40 s on 16 vCPUs (AMD EPYC).", "RPBE states of a free atom in the DFT code (1 atoms): 31 s on 8 vCPUs (AMD EPYC)."]}